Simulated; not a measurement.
{"material": "amorphous As₁₄Ge₆Te₈₀", "family": "chalcogenide glasses", "design": {"Ge": 6, "As": 14, "Sb": 0, "Si": 0, "Ga": 0, "chalcogens": {"Te": 100}}, "nominal_atomic_percent": {"As": 14, "Ge": 6, "Te": 80.0}, "method": "One small cell of this glass, which a learned potential quenched from the melt. r²SCAN-D3 in the DFT code relaxed the atoms without spin, in a cell whose volume the potential had set, and HSE06 was run on the result. A gap lies between a cell's highest filled and lowest empty levels at Γ. The gap without tail states leaves about four orbitals per hundred atoms out of each band. The formation energy is from the elements' crystals, with no correction. The quench is many orders of magnitude faster than any real melt's, and the glass has no hydrogen or pores, so a deposited film may be denser or lighter. This composition may crystallise or unmix when it is really melted. In tests r²SCAN-D3 lowered the potential's resting cells by 20 to 75 meV/atom, so the potential's structures are approximate.", "check_against_measurements": "None of these values has been checked against measurements.", "atoms_in_the_cell": {"As": 12, "Ge": 5, "Te": 66}, "shows_crystalline_order": false, "formation_energy_ev_per_atom": 0.093, "r2scan_gap_ev": 0.727, "r2scan_gap_without_tail_states_ev": 1.001, "hse06_gap_ev": 1.055, "hse06_gap_without_tail_states_ev": 1.36, "relaxation": {"converged": true, "steps": 24, "energy_change_ev": -3.291, "largest_force_left_ev_per_angstrom": 0.042}, "structure_from_the_learned_potential": {"cubic_cell_side_angstrom": 14.244, "positions_angstrom": {"As": [[10.043, 8.499, 8.575], [5.415, 11.485, 1.352], [3.583, 3.939, 4.403], [1.313, 3.013, 3.683], [4.365, 5.757, 8.494], [14.179, 13.864, 13.806], [7.482, 13.1, 3.901], [2.462, 1.099, 2.57], [2.386, 8.719, 9.913], [13.944, 11.018, 9.516], [1.187, 4.322, 1.587], [11.398, 3.588, 8.067]], "Ge": [[11.904, 9.082, 11.898], [1.742, 10.93, 6.527], [2.514, 7.122, 3.042], [1.275, 8.738, 13.814], [1.668, 13.801, 4.338]], "Te": [[11.492, 11.225, 10.429], [3.337, 10.784, 8.592], [1.939, 4.85, 9.148], [0.634, 13.343, 10.37], [13.084, 9.597, 14.177], [4.738, 1.669, 3.757], [6.515, 5.793, 12.953], [0.941, 8.513, 5.985], [8.183, 9.144, 10.336], [5.083, 1.671, 13.442], [9.512, 7.081, 4.299], [13.137, 3.258, 0.265], [6.351, 4.864, 5.78], [13.818, 12.496, 3.45], [0.762, 4.897, 6.612], [3.202, 0.385, 8.373], [5.77, 3.766, 9.718], [12.428, 5.79, 7.016], [10.611, 0.135, 6.477], [13.276, 0.517, 1.883], [10.086, 5.079, 0.593], [9.026, 1.079, 10.216], [12.47, 1.837, 5.256], [6.556, 10.319, 13.505], [2.408, 10.278, 12.051], [3.61, 7.664, 5.365], [3.912, 13.559, 12.583], [13.458, 11.964, 7.01], [8.037, 13.083, 11.561], [9.377, 10.138, 6.63], [13.257, 7.52, 10.325], [9.691, 4.821, 9.699], [6.966, 13.042, 7.418], [13.289, 5.722, 12.535], [0.901, 1.95, 13.03], [9.58, 7.97, 12.424], [3.641, 3.252, 11.59], [10.661, 13.134, 13.538], [8.393, 2.536, 3.737], [12.332, 9.558, 6.005], [1.069, 0.942, 6.53], [5.678, 13.426, 9.937], [7.409, 4.342, 0.98], [6.804, 10.578, 3.412], [6.677, 7.221, 4.363], [9.783, 2.795, 12.302], [6.71, 13.778, 1.439], [13.304, 2.93, 9.777], [4.979, 2.272, 7.364], [9.988, 11.22, 1.221], [9.584, 1.22, 0.378], [12.368, 0.347, 10.185], [10.961, 3.533, 3.526], [4.683, 7.513, 10.4], [0.036, 6.265, 2.901], [5.601, 7.897, 0.264], [8.463, 1.92, 6.5], [1.72, 6.258, 13.074], [6.569, 10.329, 7.343], [2.57, 9.384, 1.77], [8.714, 6.387, 7.606], [9.876, 7.703, 1.63], [2.146, 12.706, 0.447], [3.404, 11.962, 4.781], [10.087, 12.808, 3.515], [4.043, 5.18, 2.063]]}}, "structure_relaxed_by_dft": {"cubic_cell_side_angstrom": 14.244, "positions_angstrom": {"As": [[9.637, 8.6, 8.888], [5.558, 10.922, 1.921], [3.42, 4.056, 4.23], [1.234, 2.863, 3.617], [4.102, 5.753, 8.336], [0.184, 13.665, 13.817], [8.176, 12.012, 4.187], [2.466, 1.007, 2.566], [2.375, 8.654, 9.896], [13.926, 11.052, 9.418], [1.155, 4.052, 1.467], [11.303, 3.483, 7.816]], "Ge": [[11.889, 9.243, 11.935], [1.673, 10.595, 6.31], [2.576, 7.117, 2.823], [1.226, 8.823, 13.677], [1.872, 13.531, 4.229]], "Te": [[11.425, 11.232, 10.282], [2.962, 10.869, 8.565], [1.701, 5.154, 9.247], [0.382, 13.413, 10.322], [13.068, 9.612, 0.002], [4.727, 1.812, 3.765], [6.738, 6.122, 13.088], [0.837, 8.145, 5.989], [8.072, 9.667, 10.712], [5.097, 2.317, 13.517], [9.819, 6.555, 5.221], [13.112, 3.107, 0.352], [6.341, 4.525, 5.771], [14.169, 12.166, 3.164], [0.964, 4.376, 6.69], [2.702, 0.583, 8.553], [5.413, 3.673, 9.42], [12.726, 5.5, 6.823], [10.243, 0.012, 6.132], [13.46, 0.315, 1.891], [10.574, 5.994, 1.046], [8.913, 1.714, 10.103], [12.329, 1.603, 5.403], [6.021, 10.588, 13.541], [2.321, 10.375, 11.898], [3.559, 7.695, 5.155], [4.878, 13.8, 13.31], [13.443, 11.745, 6.823], [8.09, 13.5, 11.085], [9.105, 10.244, 6.922], [13.237, 7.702, 10.345], [10.245, 4.999, 9.816], [6.316, 13.177, 7.252], [13.456, 5.762, 12.329], [0.632, 1.822, 12.8], [9.552, 8.227, 12.562], [3.464, 3.046, 11.414], [10.763, 13.667, 13.376], [8.784, 2.272, 3.289], [12.211, 9.35, 6.198], [0.954, 0.513, 6.425], [5.579, 13.525, 9.883], [7.885, 5.39, 1.258], [7.737, 9.773, 2.878], [7.053, 7.16, 5.109], [9.418, 3.212, 12.459], [6.477, 13.293, 2.538], [13.104, 2.797, 9.567], [4.498, 2.25, 7.099], [9.894, 11.549, 0.66], [8.868, 1.262, 0.084], [12.02, 0.314, 10.074], [11.291, 3.35, 3.343], [4.824, 7.594, 10.028], [0.141, 6.134, 2.699], [5.024, 8.048, 14.146], [8.37, 2.391, 6.052], [1.81, 6.38, 12.955], [6.352, 10.433, 7.273], [2.425, 9.437, 1.669], [8.273, 6.346, 8.413], [10.912, 7.895, 3.112], [2.594, 12.745, 0.374], [3.574, 11.706, 4.801], [10.475, 12.679, 3.198], [4.133, 5.233, 1.926]]}}, "run_times": ["a learned potential's quench at 0.5 K/ps in LAMMPS, 4 melts to a run, 4 runs (400 atoms): 4,090 to 6,691 s each on 4 vCPUs (AMD EPYC, Intel Xeon).", "a learned potential's quench of 6 small cells in LAMMPS (83 atoms): 323 s on 4 vCPUs (AMD EPYC).", "r²SCAN-D3 relaxation, 6 runs (77 to 83 atoms): 162 to 486 s each on 16 vCPUs (AMD EPYC, Intel Xeon).", "r²SCAN-D3 single point, 6 runs (77 to 83 atoms): 9 to 21 s each on 16 vCPUs (AMD EPYC, Intel Xeon).", "HSE06 single point, 6 runs (77 to 83 atoms): 25 to 51 s each on 16 vCPUs (AMD EPYC)."]}